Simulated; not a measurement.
{"series": "Adsorption of the methylchlorosilanes on fluorinated bixbyite Y₂O₃(111), with 3.1 bridging F per nm²", "what_changes": "the number of Cl", "about": "These values are gathered from the members' own records, and the series may have further members that aren't given here. A pair of members is compared in the methods that have both. The methods disagree on it if two put it in opposite orders, each by more than any stated margin, and it's otherwise too close to tell if one is within that margin. Signs are counted likewise. A percentage is null where the mean size is within the margin. Agreement between methods doesn't show that they're right.", "quantities": [{"quantity": "adsorption energy, in eV", "methods_and_checks": ["Plane-wave PAW DFT, with one adsorbate in a periodic slab's cell. A learned potential proposed the poses, r²SCAN+rVV10 relaxed the best, and the other functionals took its lowest structure, which they relaxed again on metals and left as it was elsewhere, so another form may be lower in them. Each value is for the lowest structure found in which the adsorbate stays whole, counted from the clean slab and the free adsorbate, and is negative for binding. A member that reacted in every start, or in effect in its lowest structure, is missing. Reactions weren't searched for and no barrier was calculated, so a member with no remark on a lower product may be only metastable too. Members can also differ in their cell, as each one's coverage shows, and unlike surfaces in their slab's thickness and in how fully they're ended."], "members": [{"member": "SiMe4", "note": "0.5 per nm²; C bonded to the surface's Y at 3.05 Å; its class is unchecked against measurements", "r²SCAN+rVV10": -0.69, "rev-vdW-DF2": -0.57, "RPBE-D3": -0.66, "HSE06-D3": -0.91, "ωB97M-V": -0.71}, {"member": "SiMe3Cl", "note": "0.5 per nm²; Cl bonded to the surface's Y at 3.12 Å; the search also met a lower product of a reaction, at -2.12 eV in r²SCAN+rVV10; its class is unchecked against measurements", "r²SCAN+rVV10": -0.92, "rev-vdW-DF2": -0.82, "RPBE-D3": -0.85, "HSE06-D3": -1.14, "ωB97M-V": -0.95}, {"member": "SiCl4", "note": "0.5 per nm²; Si bonded to the surface's O at 1.64 Å; the search also met a lower product of a reaction, at -3.27 eV in r²SCAN+rVV10; its class is unchecked against measurements", "r²SCAN+rVV10": -1.72, "rev-vdW-DF2": -1.36, "RPBE-D3": -0.99, "HSE06-D3": -1.93, "ωB97M-V": -1.79}], "agreement": {"margin": 0.05, "all methods": {"on_each_member's_sign": {"agree": 3, "disagree": 0}, "on_each_pair's_order": {"agree": 3, "disagree": 0}}, "rev-vdW-DF2 against r²SCAN+rVV10": {"on_each_member's_sign": {"agree": 3, "disagree": 0}, "on_each_pair's_order": {"agree": 3, "disagree": 0}, "mean_difference": 0.193, "mean_absolute_difference_as_percent_of_the_mean_size": 17.4, "mean_absolute_difference_in_changes_between_members_as_percent_of_their_mean_size": 25.2}, "RPBE-D3 against r²SCAN+rVV10": {"on_each_member's_sign": {"agree": 3, "disagree": 0}, "on_each_pair's_order": {"agree": 3, "disagree": 0}, "mean_difference": 0.277, "mean_absolute_difference_as_percent_of_the_mean_size": 24.9, "mean_absolute_difference_in_changes_between_members_as_percent_of_their_mean_size": 68.0}, "HSE06-D3 against r²SCAN+rVV10": {"on_each_member's_sign": {"agree": 3, "disagree": 0}, "on_each_pair's_order": {"agree": 3, "disagree": 0}, "mean_difference": -0.217, "mean_absolute_difference_as_percent_of_the_mean_size": 19.5, "mean_absolute_difference_in_changes_between_members_as_percent_of_their_mean_size": 1.0}, "ωB97M-V against r²SCAN+rVV10": {"on_each_member's_sign": {"agree": 3, "disagree": 0}, "on_each_pair's_order": {"agree": 3, "disagree": 0}, "mean_difference": -0.04, "mean_absolute_difference_as_percent_of_the_mean_size": 3.6, "mean_absolute_difference_in_changes_between_members_as_percent_of_their_mean_size": 4.9}}}]}